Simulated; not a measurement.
{"formula": "Ba5Pt2Ge", "space_group": "I4/mcm", "property": "Bader charges", "method": {"name": "r²SCAN, with Bader's analysis of the density", "program": "our DFT code", "known_error": "In our tests on over 100 crystals, our DFT code's and VASP's mean charges of an element differed by 0.01 e in the median, and by about 0.3 e at most, in perchlorates, where our DFT code's match a calculation with all the electrons."}, "notes": ["Sites are numbered by element in the order of the structure's list, and are given only where an element's atoms differ by 0.05 e or more.", "A Bader charge is not an oxidation state: in a salt it's usually smaller, and in an alloy it also counts how the atoms share the space.", "Our own script averages the atoms' charges, and gives any maximum of the density on a bond between two like atoms of a non-metal or metalloid to those atoms.", "The values leave out spin–orbit coupling."], "caution": "Some of these results are doubtful; see the notes after them.", "values": {"mean_charges_e": null}, "structure": {"cell": {"a": 8.484, "c": 15.576}, "sites": [["Ba", "4c", 0, 0, 0], ["Ba", "16l", 0.1757, 0.6757, 0.1393], ["Pt", "8h", 0.3824, 0.8824, 0], ["Ge", "4a", 0, 0, 0.25]], "relaxed_in": "r²SCAN", "starting_structure": "a guess, made by putting other elements into another crystal's structure, and relaxing or resizing it with learned potentials"}, "ground_state": {"method": "r²SCAN", "program": "our DFT code", "energy_above_hull_meV_per_atom": 36, "magnetic_order": "ferromagnetic", "kind_of_order_is_decided_in_this_method": false}, "notes_on_the_results": {"notes": ["A run for this analysis departs from the ground state's: a moment differs by 0.45 μB. So one of the two isn't converged, or they are in different states. For that reason its figures, which follow, don't count as the crystal's values.", "Bader charges, in e, as each element's mean: Ba +1.05, Pt −1.59 and Ge −2.09.", "Where an element's atoms differ, their charges by site are: Ba1 +1.10 and Ba2 +1.04.", "The atoms' regions have mean volumes, in Å³, of: Ba 31.8, Pt 35.8 and Ge 49.6.", "The remaining notes are on the crystal's structure and ground state.", "The magnetic order is undecided, since a rougher run with opposed spins, which are slight within the atomic spheres, ended near or below parallel spins and wasn't followed up. DFT often gives a metal weak moments that the real one lacks, so this one's may not be real."]}, "run_times": {"this_property": ["Our DFT code, r²SCAN single point with Bader charges (16 atoms, 200 k-points, spin-polarised): 80 s on 16 vCPUs (AMD EPYC)."]}}